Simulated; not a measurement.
{"formula": "KS2", "space_group": "I-42d", "property": "effective masses", "method": {"name": "r²SCAN+rVV10 without spin–orbit coupling or phonons, as the bare bands' conductivity masses, averaged over each edge's carriers at 300 K", "program": "The DFT code and BoltzTraP2 26.3.1"}, "notes": ["A carrier's mass is the harmonic mean over directions.", "The distance to the next band is the least at one k-point, among the states within 0.1 eV of the edge.", "Coordinates of k are in the reciprocal axes of the conventional cell.", "The remaining notes are on the crystal's structure and ground state.", "The gap in r²SCAN+rVV10 is typically 20 to 30% too narrow, by our tests."], "caution": "Some of these results are doubtful; see the notes after them.", "values": {"electron_mass_mₑ": 4.8, "electron_density_of_states_mass_mₑ": 6.8, "effective_density_of_conduction_states_at_300_K_per_cm3": 4.5e+20, "conduction_bottom_at": "near k = (0.17, 0.17, 0)", "distance_to_the_next_conduction_band_eV": 0.17, "hole_mass_mₑ": 7.5, "hole_masses_by_direction_mₑ": {"in the ab plane": 20, "along c": 3.3}, "hole_density_of_states_mass_mₑ": 13, "effective_density_of_valence_states_at_300_K_per_cm3": 1.1e+21, "valence_top_at": "near k = (0, 0, 0.68)", "distance_to_the_next_valence_band_eV": 0.0}, "structure": {"cell": {"a": 10.36, "c": 12.43}, "sites": [["K", "8c", 0, 0, 0.1685], ["K", "8d", 0.2943, 0.25, 0.125], ["S", "16e", 0.0543, 0.2456, 0.2974], ["S", "16e", 0.1113, 0.6516, 0.6406]], "relaxed_in": "r²SCAN+rVV10", "starting_structure": "a guess, made by putting other elements into another crystal's structure, and relaxing or resizing it with learned potentials"}, "ground_state": {"method": "r²SCAN+rVV10", "program": "dft", "energy_above_hull_meV_per_atom": 9, "magnetic_order": "none"}, "notes_on_the_results": {"notes": ["HSE06 puts the conduction bottom at Γ, so the electrons' masses may differ from these."], "on_the_method": {"known_error": "We have no test on bands as narrow as its electrons' and holes', whose masses depend strongly on the functional, and whose real carriers often hop as small polarons."}}, "run_times": {"this_property": ["r²SCAN+rVV10 single point with band energies, 6 runs (24 atoms, 16 k-points): from 8 s (bands at 17 k-points) to 3.8 min (bands at 320 k-points) on 16 vCPUs, summing to 8.1 min.", "r²SCAN+rVV10 single point with band energies (24 atoms, 16 k-points, bands at 2 k-points): 33 s on 4 vCPUs (Intel Xeon).", "BoltzTraP2, band interpolation and Boltzmann transport (24 atoms, 11 bands, 317 irreducible k-points): 7 s on 4 vCPUs (Intel Xeon).", "Together these used 2.2 vCPU-hours."]}}